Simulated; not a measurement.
{"formula": "RuBr4F6", "space_group": "P2_1/c", "property": "orbital make-up of the electronic states", "method": {"name": "r²SCAN+rVV10, with Löwdin's projections of the states", "program": "our DFT code", "known_error": "In our tests on 61 crystals, our DFT code and VASP agreed within 0.05 eV on a centre and 1 point on a share nine times in ten, but another choice of orbitals often changes a share by 10 to 60% of itself, and typically moves a centre by 0.1 eV, or by 0.3 for an early metal's d and 0.7 for a metal's p."}, "notes": ["Our DFT code projects the states on free atoms' orbitals, made orthogonal by Löwdin's method, and our own script averages over energy, so counts and shares are approximate.", "A shell's centre is the mean energy of the middle 80% of its filled states, over all its element's atoms, and its marks are the means around their 10% and 90% points. Its count includes its share of the bonds, so a formally empty shell has one too.", "What a shell has below the lowest energy that is counted, as in the 2s bands of N, O and F, is left out, so its count can be short.", "Energies are from the valence-band top, and states are counted down to −12 eV. A shell may have gaps between its marks, so its centre is a mean and needn't be a level. Weight in a distant band can pull a mark far out, and the centre too.", "The shares of the highest filled and the lowest empty state are means over any states that are degenerate with them. Those within 0.3 eV can differ, since a flatter band nearby can outweigh that state.", "The rest of the states lies in shells that aren't named, such as most elements' outer s, or in no orbital, as between the atoms. Most metals' empty p shells aren't projected on, so their neighbours' counts and shares take in part of that weight.", "These states are calculated without spin–orbit coupling, which would split Br 4p.", "The remaining notes are on the crystal's structure and ground state.", "Without a U, the gap in r²SCAN+rVV10 of a compound with moments on an open d shell can be several times too narrow.", "r²SCAN+rVV10 can choose the wrong magnetic order, or give one to a crystal that really has none."], "caution": "The crystal's structure or ground state is in some doubt; see the notes after the results.", "structure": {"cell": {"a": 5.304, "b": 10.714, "c": 7.481, "beta": 87.09}, "sites": [["Ru", "2a", 0, 0, 0], ["Br", "4e", 0.236, 0.131, 0.4512], ["Br", "4e", 0.4479, 0.649, 0.8594], ["F", "4e", 0.1319, 0.576, 0.2895], ["F", "4e", 0.0957, 0.639, 0.6344], ["F", "4e", 0.3048, 0.078, 0.0374]], "relaxed_in": "r²SCAN+rVV10", "starting_structure": "a guess, made by putting other elements into another crystal's structure, and relaxing or resizing it with learned potentials"}, "values": {"filled_shells": {"Ru 4d": {"electrons_per_atom": 5.2, "centre_eV": -5.1, "lower_mark_eV": -7.0, "upper_mark_eV": -1.0}, "Br 4p": {"electrons_per_atom": 4.7, "centre_eV": -2.49, "lower_mark_eV": -5.1, "upper_mark_eV": -0.4}, "F 2p": {"electrons_per_atom": 5.5, "centre_eV": -3.93, "lower_mark_eV": -6.3, "upper_mark_eV": -2.3}}, "shares_within_0.3_eV_of_the_valence_band_top_percent": {"Br 4p": 96, "F 2p": 2, "Ru 4d": 1}, "shares_within_0.3_eV_of_the_conduction_band_bottom_percent": {"Br 4p": 97, "F 2p": 2, "Ru 4d": 1, "the rest": 1}, "shares_of_the_highest_filled_state_percent": {"Br 4p": 98, "F 2p": 2}, "shares_of_the_lowest_empty_state_percent": {"Br 4p": 97, "F 2p": 2, "Ru 4d": 1}}, "ground_state": {"method": "r²SCAN+rVV10", "program": "our DFT code", "energy_above_hull_meV_per_atom": 0, "magnetic_order": "antiferromagnetic"}, "notes_on_the_results": {"notes": ["The remaining notes are on the crystal's structure and ground state.", "The ground state leaves out spin–orbit coupling, which is strong on Ru, and can change or remove the moments, and with them the order and any gap."]}, "run_times": {"this_property": ["Our DFT code, r²SCAN+rVV10 single point with density of states (22 atoms, 72 k-points, 528-point k-mesh for the density of states, spin-polarised): 4.0 min on 16 vCPUs (Intel Xeon)."]}}